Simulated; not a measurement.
{"series": "Adsorption of single atoms on bare NiO(100)", "what_changes": "the element", "about": "These values are gathered from the members' own records, and the series may have further members that aren't given here. A pair of members is compared in the methods that have both. The methods disagree on it if two put it in opposite orders, each by more than any stated margin, and it's otherwise too close to tell if one is within that margin. Signs are counted likewise. A percentage is null where the mean size is within the margin. Agreement between methods doesn't show that they're right.", "quantities": [{"quantity": "adsorption energy, in eV", "methods_and_checks": ["Plane-wave PAW DFT, with one adsorbate in a periodic slab's cell. A learned potential proposed the poses, r²SCAN+rVV10 relaxed the best, and the other functionals took its lowest structure, which they relaxed again on metals and left as it was elsewhere, so another form may be lower in them. Each value is for the lowest structure found in which the adsorbate stays whole, counted from the clean slab and the free adsorbate, and is negative for binding. A member that reacted in every start, or in effect in its lowest structure, is missing. Reactions weren't searched for and no barrier was calculated, so a member with no remark on a lower product may be only metastable too. Members can also differ in their cell, as each one's coverage shows, and unlike surfaces in their slab's thickness and in how fully they're ended."], "members": [{"member": "H", "note": "0.7 per nm²; H bonded to the surface's Ni at 1.43 Å; its class is unchecked against measurements", "r²SCAN+rVV10": -1.58, "rev-vdW-DF2": -2.02, "RPBE-D3": -1.78, "HSE06-D3": -1.07}, {"member": "N", "note": "0.7 per nm²; N bonded to the surface's Ni at 1.87 Å, with 3 Ni–O bonds of the slab opened; its class is unchecked against measurements", "r²SCAN+rVV10": -2.48, "rev-vdW-DF2": -3.85, "RPBE-D3": -3.2, "HSE06-D3": -2.04}, {"member": "O", "note": "0.7 per nm²; O bonded to the surface's Ni at 1.68 Å; its class is unchecked against measurements", "r²SCAN+rVV10": -2.3, "rev-vdW-DF2": -3.1, "RPBE-D3": -2.79, "HSE06-D3": -1.19}, {"member": "F", "note": "0.7 per nm²; F bonded to the surface's Ni at 1.81 Å; on a denser k-mesh than usual; this state may have a partly filled band, so its energy may depend more than usual on the coverage; its class is unchecked against measurements; its own record has a doubt", "r²SCAN+rVV10": -2.93, "rev-vdW-DF2": -3.57, "RPBE-D3": -3.26}, {"member": "Cl", "note": "0.7 per nm²; Cl bonded to the surface's Ni at 2.25 Å; its class is unchecked against measurements", "r²SCAN+rVV10": -2.33, "rev-vdW-DF2": -2.77, "RPBE-D3": -2.57, "HSE06-D3": -1.59}], "agreement": {"margin": 0.05, "all methods": {"on_each_member's_sign": {"agree": 5, "disagree": 0}, "on_each_pair's_order": {"agree": 8, "disagree": 2}}, "rev-vdW-DF2 against r²SCAN+rVV10": {"on_each_member's_sign": {"agree": 5, "disagree": 0}, "on_each_pair's_order": {"agree": 8, "disagree": 1, "too_close_to_tell": 1}, "mean_difference": -0.738, "mean_absolute_difference_as_percent_of_the_mean_size": 31.8, "mean_absolute_difference_in_changes_between_members_as_percent_of_their_mean_size": 77.1}, "RPBE-D3 against r²SCAN+rVV10": {"on_each_member's_sign": {"agree": 5, "disagree": 0}, "on_each_pair's_order": {"agree": 9, "disagree": 0, "too_close_to_tell": 1}, "mean_difference": -0.396, "mean_absolute_difference_as_percent_of_the_mean_size": 17.0, "mean_absolute_difference_in_changes_between_members_as_percent_of_their_mean_size": 44.8}, "HSE06-D3 against r²SCAN+rVV10": {"on_each_member's_sign": {"agree": 4, "disagree": 0}, "on_each_pair's_order": {"agree": 5, "disagree": 0, "too_close_to_tell": 1}, "mean_difference": 0.7, "mean_absolute_difference_as_percent_of_the_mean_size": 32.2, "mean_absolute_difference_in_changes_between_members_as_percent_of_their_mean_size": 82.1}}}]}